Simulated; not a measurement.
{"property": "nucleation of a metal on a surface: a small cluster, flat against heaped", "metal": "Al", "atoms": 2, "substrate": "monolayer WS₂", "series": ["Al clusters on monolayer WS₂, by the number of atoms", "Clusters of 2 atoms on monolayer WS₂, by the metal", "Clusters of 2 Al atoms, by the substrate"], "slab": "It's one free-standing layer. Its cell has 48 atoms.", "method": "Plane-wave PAW DFT in our DFT code, with a dipole correction, a 2×2 k-mesh and 0.03 eV of Gaussian smearing, from which the energies are extrapolated to none. r²SCAN+rVV10 (cutoff 450 eV) chose the structures. PBEsol (420 eV) and rev-vdW-DF2 (420 eV) relaxed those again wherever they give a value, with no wider search. Each of these has its own lattice constant. HSE06+D3(BJ) (420 eV) gives single points on r²SCAN+rVV10's structures. In our DFT code each final energy had a search for lower electronic states with collinear spins, which doesn't try every magnetic order. There is no spin–orbit, zero-point or thermal term, and no vibrations were calculated. The free atom is in each method's lowest state, which needn't be the real atom's.", "search": "The learned potentials PET-MAD-S v1.6.0 and PET-OMat-S v1.0.0 (with D3) and a third one relaxed 350 random, grown and altered starts, and any that split or came within 4.3 Å of its periodic image was dropped. r²SCAN+rVV10 at 450 eV on a 1×1 k-mesh shifted off Γ began to relax 12 of their low structures, and went on with 8, of which 2 had the full settings. A potential also chose some of the relaxations' steps, but every structure here ends on DFT's own forces (at most 0.06 eV/Å, or 0.08 in the other relaxed methods).", "definitions": "A cluster is heaped if an atom sits on top of others, or stands over 1.2 Å above one and clearly further from the slab, so an upright one counts. Any other is called flat, and can be tilted, puckered or even three-dimensional. Either may be a saddle. One under which a bond of the slab has parted counts apart, as reacted. Reactions, alloying and defects weren't searched for. But for their difference, the energies are of the lower of flat and heaped, and a positive binding is a gain.", "known_errors": "This method missed our own marks against measurements. In r²SCAN+rVV10, dimers' binding on metals had a median error of 47% (0.09 eV; always guessing the measured median gives 34%), too strong in 6 of 14, with the right sign in 10 of 11 changes over 0.1 eV. Lone atoms' binding, nearly all on metals, had a median error of 26% (0.53 eV; always guessing the measured median gives 15%), too strong in 21 of 26, with the right sign in 48 of 62 changes over 0.1 eV. Whether the flat cluster of six is the lower gave the observed wetting in 50 of 59 pairs, and wrongly said 'wets' in 9 and 'does not wet' in 0, while guessing that metals alone are wetted gets 50. No nitride, silica or passivated face was among these. A search of twice the effort from another seed, on 25 random pairs of this sort, ended over 0.1 eV lower for 8 of 129 structures and as much higher for 1 (by at most 1.2 eV, or 11% of that one's binding against free atoms). It found 6 forms that the first hadn't, and missed 3. With a denser mesh (and a metal one layer thicker) or a wider sheet, the binding per atom of 12 clusters of four against free atoms moved by at most 0.09 eV (2%). Heaped less flat moved by at most 0.11 eV (10% of its mean size), but for one case whose new search missed the lowest heap, by 2.0 eV.", "doubts": ["Some of these results are doubtful; see the notes after them."], "energies_eV": {"binding per atom, against lone adatoms": {"r²SCAN+rVV10": 0.37, "PBEsol": 0.27, "rev-vdW-DF2": 0.26, "HSE06+D3(BJ)": 0.4}, "binding of the last atom, against a lone adatom": {"r²SCAN+rVV10": 0.74, "PBEsol": 0.53, "rev-vdW-DF2": 0.52, "HSE06+D3(BJ)": 0.79}, "energy per atom over the bulk metal": {"r²SCAN+rVV10": 2.27, "PBEsol": 2.22, "rev-vdW-DF2": 1.91}, "binding per atom, against free atoms": {"r²SCAN+rVV10": 1.46, "PBEsol": 1.59, "rev-vdW-DF2": 1.44, "HSE06+D3(BJ)": 1.59}}, "agreement_on_the_sign": {"binding per atom, against lone adatoms": "all 4 methods agree"}, "forms_not_found": {"heaped": "Of the heaped structures that r²SCAN+rVV10 followed, 4 became flat."}, "structures_in_r²SCAN+rVV10": {"surface_cell_ang": [[12.68, 0.0], [6.34, 10.98]], "flat": {"shape": "a line", "raised_atoms": 0, "distances_between_neighbours_ang": [2.73], "each_atom's_nearest_in_the_slab_ang": ["S 2.42", "S 2.67, S 2.71"], "heights_over_the_clean_slab's_highest_atom_but_H_ang": [2.42, 2.19], "largest_move_of_a_slab_atom_but_H_ang": 0.03, "bader_charge_e": 0.9, "atoms'_Hirshfeld_moments_muB": [0.6, 0.5], "moment_of_the_cell_muB": 2.0, "highest_filled_and_lowest_empty_level_on_the_mesh_from_the_vacuum_eV": [-4.25, -3.78], "binding_within_the_cluster_lifted_off_and_frozen_eV": 1.63, "binding_of_that_frozen_cluster_to_the_slab_eV": 1.3, "distance_to_its_periodic_image_ang": 10.4, "atoms_from_its_middle_ang": ["Al 0.04 1.36 0.12", "Al -0.04 -1.36 -0.12"], "nearest_slab_atoms_ang": ["S 0.00 1.40 -2.30", "S -1.58 -1.32 -2.30", "S 1.58 -1.32 -2.30"]}}, "states_in_HSE06+D3(BJ)": {"flat": {"moment_of_the_cell_muB": 2.0, "highest_filled_and_lowest_empty_level_on_the_mesh_from_the_vacuum_eV": [-4.21, -3.53]}, "clean slab": {"band_edges_from_the_vacuum_on_a_3x3_mesh_through_Gamma_eV": [-6.12, -3.79]}}, "lone_adatom": {"binding_against_the_free_atom_eV": {"r²SCAN+rVV10": 1.1, "PBEsol": 1.32, "rev-vdW-DF2": 1.18, "HSE06+D3(BJ)": 1.19}, "in_r²SCAN+rVV10": {"each_atom's_nearest_in_the_slab_ang": ["S 2.53, S 2.54, S 2.87"], "heights_over_the_clean_slab's_highest_atom_but_H_ang": [1.9], "largest_move_of_a_slab_atom_but_H_ang": 0.04, "bader_charge_e": 0.85, "atoms'_Hirshfeld_moments_muB": [0.2], "moment_of_the_cell_muB": 1.0, "highest_filled_and_lowest_empty_level_on_the_mesh_from_the_vacuum_eV": [-3.78, -3.61]}}, "free_atom's_unpaired_electrons": {"r²SCAN+rVV10": 1.0, "PBEsol": 1.0, "rev-vdW-DF2": 1.0, "HSE06+D3(BJ)": 1.0, "r²SCAN+rVV10 in VASP": 1.0}, "bulk_metal_cohesive_energy_eV": {"r²SCAN+rVV10": 3.74, "PBEsol": 3.81, "rev-vdW-DF2": 3.35}, "clean_slab_in_r²SCAN+rVV10": {"band_edges_from_the_vacuum_on_a_3x3_mesh_through_Gamma_eV": [-5.95, -3.98]}, "notes_on_the_results": {"doubts": ["The program questioned the state or energy of the lone adatom in HSE06+D3(BJ) (dispersion_reference_change, unconfirmed_state) and the flat cluster in HSE06+D3(BJ) (dispersion_reference_change)."]}, "run_times": ["relaxations with a learned potential, and not DFT, 5 runs (49 to 50 atoms): 1 to 6 s each on one shared H100.", "search for a cluster's structures on the learned potential PET-MAD-S v1.6.0, 2 runs (49 to 50 atoms): 50 to 158 s each on 8 vCPUs (Intel Xeon).", "search for a cluster's structures on the learned potential PET-OMat-S v1.0.0, 2 runs (49 to 50 atoms): 71 to 129 s each on 8 vCPUs (Intel Xeon).", "r²SCAN+rVV10 points of a first look at a cluster, in our DFT code, 4 runs (49 to 50 atoms): 70 to 161 s each on 8 vCPUs (AMD EPYC, Intel Xeon).", "r²SCAN+rVV10 points of a first look at a cluster (first steps chosen on PET-MAD-S v1.6.0, corrected to them), in our DFT code, 5 runs (49 to 50 atoms): 57 to 203 s each on 8 vCPUs (AMD EPYC, Intel Xeon).", "r²SCAN+rVV10 points of a first look at a cluster (first steps chosen on PET-OMat-S v1.0.0, corrected to them), in our DFT code, 10 runs (49 to 50 atoms): 68 to 514 s each on 8 vCPUs (AMD EPYC, Intel Xeon).", "r²SCAN+rVV10 points that relax a cluster, in our DFT code, 3 runs (49 to 50 atoms): 128 to 309 s each on 8 vCPUs (AMD EPYC, Intel Xeon).", "r²SCAN+rVV10 points that relax a cluster (first steps chosen on PET-MAD-S v1.6.0, corrected to them), in our DFT code, 2 runs (49 to 50 atoms): 38 to 124 s each on 8 vCPUs (AMD EPYC).", "r²SCAN+rVV10 points that relax a cluster (first steps chosen on PET-OMat-S v1.0.0, corrected to them), in our DFT code, 7 runs (49 to 50 atoms): 36 to 624 s each on 8 vCPUs (AMD EPYC, Intel Xeon).", "r²SCAN+rVV10 points that relax a cluster, with the search for lower states, in our DFT code, 2 runs (50 atoms): 665 to 734 s each on 16 vCPUs (AMD EPYC 9755, Intel Xeon Platinum 8488C).", "PBEsol points that relax a cluster, with the search for lower states, in our DFT code (50 atoms): 188 s on 16 vCPUs (Intel Xeon).", "rev-vdW-DF2 points that relax a cluster, with the search for lower states, in our DFT code (50 atoms): 140 s on 16 vCPUs (AMD EPYC).", "HSE06+D3(BJ) single point of a cluster on its slab, with the search for lower states, in our DFT code, 2 runs (49 to 50 atoms): 776 to 1,069 s each on 32 vCPUs (AMD EPYC, Intel Xeon).", "r²SCAN+rVV10 single points of a cluster lifted off its slab, with the search for lower states, in our DFT code (2 atoms): 570 s on 8 vCPUs (Intel Xeon).", "r²SCAN+rVV10 scan of a sheet's lattice constant in our DFT code (3 atoms): 13 s on 8 vCPUs (AMD EPYC).", "r²SCAN+rVV10 relaxation of a clean slab in our DFT code (48 atoms): 75 s on 16 vCPUs (AMD EPYC).", "test of whether clusters break a slab's bonds, on the learned potential PET-MAD-S v1.6.0 (52 atoms): 97 s on 4 vCPUs (AMD EPYC).", "test of whether clusters break a slab's bonds, on the learned potential PET-OMat-S v1.0.0 (52 atoms): 122 s on 4 vCPUs (AMD EPYC).", "r²SCAN+rVV10 points that relax a cluster, with the search for lower states (first steps chosen on PET-OMat-S v1.0.0, corrected to them), in our DFT code, 2 runs (49 atoms): 241 to 658 s each on 16 vCPUs (AMD EPYC, Intel Xeon Platinum 8488C).", "PBEsol scan of a sheet's lattice constant in our DFT code (3 atoms): 12 s on 8 vCPUs (AMD EPYC).", "PBEsol relaxation of a clean slab in our DFT code, 2 runs (48 atoms): 8 to 68 s each on 16 vCPUs (AMD EPYC).", "PBEsol points that relax a cluster, with the search for lower states (first steps chosen on PET-OMat-S v1.0.0, corrected to them), in our DFT code (49 atoms): 159 s on 16 vCPUs (AMD EPYC).", "rev-vdW-DF2 scan of a sheet's lattice constant in our DFT code (3 atoms): 23 s on 8 vCPUs (AMD EPYC).", "rev-vdW-DF2 relaxation of a clean slab in our DFT code, 2 runs (48 atoms): 11 to 86 s each on 16 vCPUs (AMD EPYC, Intel Xeon).", "rev-vdW-DF2 points that relax a cluster, with the search for lower states (first steps chosen on PET-OMat-S v1.0.0, corrected to them), in our DFT code (49 atoms): 535 s on 16 vCPUs (Intel Xeon).", "r²SCAN+rVV10 single point of a clean slab, with the search for lower states, in our DFT code (48 atoms): 66 s on 16 vCPUs (AMD EPYC).", "r²SCAN+rVV10 states of a free atom in our DFT code (1 atoms): 222 s on 8 vCPUs (AMD EPYC).", "r²SCAN+rVV10 relaxation of a bulk metal in our DFT code (1 atoms): 7 s on 8 vCPUs (AMD EPYC).", "r²SCAN+rVV10 single point of a clean slab, for its band edges, in our DFT code (48 atoms): 8 s on one H200.", "PBEsol single point of a clean slab, with the search for lower states, in our DFT code (48 atoms): 32 s on 16 vCPUs (AMD EPYC).", "PBEsol states of a free atom in our DFT code (1 atoms): 65 s on 8 vCPUs (AMD EPYC).", "PBEsol relaxation of a bulk metal in our DFT code (1 atoms): 5 s on 8 vCPUs (AMD EPYC).", "rev-vdW-DF2 single point of a clean slab, with the search for lower states, in our DFT code (48 atoms): 40 s on 16 vCPUs (AMD EPYC).", "rev-vdW-DF2 states of a free atom in our DFT code (1 atoms): 147 s on 8 vCPUs (AMD EPYC).", "rev-vdW-DF2 relaxation of a bulk metal in our DFT code (1 atoms): 6 s on 8 vCPUs (AMD EPYC).", "HSE06+D3(BJ) single point of a clean slab, with the search for lower states, in our DFT code (48 atoms): 23 s on one H200.", "HSE06+D3(BJ) states of a free atom in our DFT code (1 atoms): 56 s on 8 vCPUs (AMD EPYC).", "HSE06+D3(BJ) single point of a clean slab, for its band edges, in our DFT code (48 atoms): 8 s on one H200."]}